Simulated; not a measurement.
{"series": "The 180° wall on (010), with the tetragonal pattern kept and the polar layers in register, moving so that each oxygen stays within its own tetrahedron of cations, with Zr in place of a cation, neutral, at (0, 0, 0) of the non-polar parent's cell, in a supercell of 216 sites", "what_changes": "the crystal", "about": "These values are gathered from the members' own records, and the series may have further members that aren't given here. A pair of members is compared in the methods that have both. The methods disagree on it if two put it in opposite orders, each by more than any stated margin, and it's otherwise too close to tell if one is within that margin. Signs are counted likewise. A percentage is null where the mean size is within the margin. Agreement between methods doesn't show that they're right.", "quantities": [{"quantity": "the defect's binding energy to the wall, in eV", "methods_and_checks": ["Plane-wave PAW DFT at 0 K in the DFT code. The structures are r²SCAN+rVV10's, and the other methods are single points on those, scaled to their own lattices. No measured binding energy was found. In cells of 1.5 to 2.25 times the area, those of 54 cases in wurtzites changed on average by 7% of their mean size (one more took another form), three in PbTiO₃ by 27% and nine in HfO₂ by 23%."], "members": [{"member": "HfO₂", "r²SCAN+rVV10": 0.029, "r²SCAN": 0.028, "PBEsol": 0.024, "LDA": 0.027, "HSE06": 0.022}, {"member": "Hf₀.₅Zr₀.₅O₂ (ordered, in planes that alternate along c)", "r²SCAN+rVV10": 0.024, "r²SCAN": 0.023, "PBEsol": 0.019, "LDA": 0.022, "HSE06": 0.02}], "agreement": {"margin": 0.02, "all methods": {"on_each_member's_sign": {"agree": 1, "disagree": 0, "too_close_to_tell": 1}, "on_each_pair's_order": {"agree": 0, "disagree": 0, "too_close_to_tell": 1}}, "r²SCAN against r²SCAN+rVV10": {"on_each_member's_sign": {"agree": 2, "disagree": 0}, "on_each_pair's_order": {"agree": 0, "disagree": 0, "too_close_to_tell": 1}, "mean_difference": -0.001, "mean_absolute_difference_as_percent_of_the_mean_size": 3.8, "mean_absolute_difference_in_changes_between_members_as_percent_of_their_mean_size": null}, "PBEsol against r²SCAN+rVV10": {"on_each_member's_sign": {"agree": 1, "disagree": 0, "too_close_to_tell": 1}, "on_each_pair's_order": {"agree": 0, "disagree": 0, "too_close_to_tell": 1}, "mean_difference": -0.005, "mean_absolute_difference_as_percent_of_the_mean_size": 18.9, "mean_absolute_difference_in_changes_between_members_as_percent_of_their_mean_size": null}, "LDA against r²SCAN+rVV10": {"on_each_member's_sign": {"agree": 2, "disagree": 0}, "on_each_pair's_order": {"agree": 0, "disagree": 0, "too_close_to_tell": 1}, "mean_difference": -0.002, "mean_absolute_difference_as_percent_of_the_mean_size": 7.5, "mean_absolute_difference_in_changes_between_members_as_percent_of_their_mean_size": null}, "HSE06 against r²SCAN+rVV10": {"on_each_member's_sign": {"agree": 1, "disagree": 0, "too_close_to_tell": 1}, "on_each_pair's_order": {"agree": 0, "disagree": 0, "too_close_to_tell": 1}, "mean_difference": -0.0055, "mean_absolute_difference_as_percent_of_the_mean_size": 20.8, "mean_absolute_difference_in_changes_between_members_as_percent_of_their_mean_size": null}}}, {"quantity": "the barrier of the step through the defect, as the mean of its two directions, less the clean wall's, in eV", "methods_and_checks": ["Plane-wave PAW DFT at 0 K in the DFT code. The structures are r²SCAN+rVV10's, and the other methods are single points on those, scaled to their own lattices. These barriers are for a periodic cell, and none has been checked against a measurement. In AlN eight defects' effects on one changed by 100% of their mean size, on average, in a cell of twice the area."], "members": [{"member": "HfO₂", "note": "The LDA's value may leave out a well halfway through the step.", "r²SCAN+rVV10": -0.033, "r²SCAN": -0.037, "PBEsol": -0.028, "LDA": -0.023, "HSE06": -0.034}, {"member": "Hf₀.₅Zr₀.₅O₂ (ordered, in planes that alternate along c)", "note": "The LDA's value may leave out a well halfway through the step.", "r²SCAN+rVV10": -0.027, "r²SCAN": -0.033, "PBEsol": -0.022, "LDA": -0.012, "HSE06": -0.031}], "agreement": {"margin": 0.02, "all methods": {"on_each_member's_sign": {"agree": 1, "disagree": 0, "too_close_to_tell": 1}, "on_each_pair's_order": {"agree": 0, "disagree": 0, "too_close_to_tell": 1}}, "r²SCAN against r²SCAN+rVV10": {"on_each_member's_sign": {"agree": 2, "disagree": 0}, "on_each_pair's_order": {"agree": 0, "disagree": 0, "too_close_to_tell": 1}, "mean_difference": -0.005, "mean_absolute_difference_as_percent_of_the_mean_size": 16.7, "mean_absolute_difference_in_changes_between_members_as_percent_of_their_mean_size": null}, "PBEsol against r²SCAN+rVV10": {"on_each_member's_sign": {"agree": 2, "disagree": 0}, "on_each_pair's_order": {"agree": 0, "disagree": 0, "too_close_to_tell": 1}, "mean_difference": 0.005, "mean_absolute_difference_as_percent_of_the_mean_size": 16.7, "mean_absolute_difference_in_changes_between_members_as_percent_of_their_mean_size": null}, "LDA against r²SCAN+rVV10": {"on_each_member's_sign": {"agree": 1, "disagree": 0, "too_close_to_tell": 1}, "on_each_pair's_order": {"agree": 0, "disagree": 0, "too_close_to_tell": 1}, "mean_difference": 0.0125, "mean_absolute_difference_as_percent_of_the_mean_size": 41.7, "mean_absolute_difference_in_changes_between_members_as_percent_of_their_mean_size": null}, "HSE06 against r²SCAN+rVV10": {"on_each_member's_sign": {"agree": 2, "disagree": 0}, "on_each_pair's_order": {"agree": 0, "disagree": 0, "too_close_to_tell": 1}, "mean_difference": -0.0025, "mean_absolute_difference_as_percent_of_the_mean_size": 8.3, "mean_absolute_difference_in_changes_between_members_as_percent_of_their_mean_size": null}}}, {"quantity": "the highest climb to pass the defect, in the harder direction, less the clean wall's barrier, in eV", "methods_and_checks": ["Plane-wave PAW DFT at 0 K in the DFT code. The structures are r²SCAN+rVV10's, and the other methods are single points on those, scaled to their own lattices. These barriers are for a periodic cell, and none has been checked against a measurement. In AlN eight defects' effects on one changed by 100% of their mean size, on average, in a cell of twice the area."], "members": [{"member": "HfO₂", "note": "The LDA's value may leave out a well halfway through the step.", "r²SCAN+rVV10": 0.033, "r²SCAN": 0.031, "PBEsol": 0.026, "LDA": 0.032, "HSE06": 0.023}, {"member": "Hf₀.₅Zr₀.₅O₂ (ordered, in planes that alternate along c)", "note": "The LDA's value may leave out a well halfway through the step.", "r²SCAN+rVV10": 0.029, "r²SCAN": 0.027, "PBEsol": 0.023, "LDA": 0.029, "HSE06": 0.021}], "agreement": {"margin": 0.02, "all methods": {"on_each_member's_sign": {"agree": 2, "disagree": 0}, "on_each_pair's_order": {"agree": 0, "disagree": 0, "too_close_to_tell": 1}}, "r²SCAN against r²SCAN+rVV10": {"on_each_member's_sign": {"agree": 2, "disagree": 0}, "on_each_pair's_order": {"agree": 0, "disagree": 0, "too_close_to_tell": 1}, "mean_difference": -0.002, "mean_absolute_difference_as_percent_of_the_mean_size": 6.5, "mean_absolute_difference_in_changes_between_members_as_percent_of_their_mean_size": null}, "PBEsol against r²SCAN+rVV10": {"on_each_member's_sign": {"agree": 2, "disagree": 0}, "on_each_pair's_order": {"agree": 0, "disagree": 0, "too_close_to_tell": 1}, "mean_difference": -0.0065, "mean_absolute_difference_as_percent_of_the_mean_size": 21.0, "mean_absolute_difference_in_changes_between_members_as_percent_of_their_mean_size": null}, "LDA against r²SCAN+rVV10": {"on_each_member's_sign": {"agree": 2, "disagree": 0}, "on_each_pair's_order": {"agree": 0, "disagree": 0, "too_close_to_tell": 1}, "mean_difference": -0.0005, "mean_absolute_difference_as_percent_of_the_mean_size": 1.6, "mean_absolute_difference_in_changes_between_members_as_percent_of_their_mean_size": null}, "HSE06 against r²SCAN+rVV10": {"on_each_member's_sign": {"agree": 2, "disagree": 0}, "on_each_pair's_order": {"agree": 0, "disagree": 0, "too_close_to_tell": 1}, "mean_difference": -0.009, "mean_absolute_difference_as_percent_of_the_mean_size": 29.0, "mean_absolute_difference_in_changes_between_members_as_percent_of_their_mean_size": null}}}]}